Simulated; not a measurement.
{"formula": "PtAu2F8", "space_group": "P2_1/c", "property": "orbital make-up of the electronic states", "method": {"name": "r²SCAN, with Löwdin's projections of the states", "program": "our DFT code", "known_error": "In our tests on 61 crystals, our DFT code and VASP agreed within 0.05 eV on a centre and 1 point on a share nine times in ten, but another choice of orbitals often changes a share by 10 to 60% of itself, and typically moves a centre by 0.1 eV, or by 0.3 for an early metal's d and 0.7 for a metal's p."}, "notes": ["Our DFT code projects the states on free atoms' orbitals, made orthogonal by Löwdin's method, and our own script averages over energy, so counts and shares are approximate.", "A shell's centre is the mean energy of the middle 80% of its filled states, over all its element's atoms, and its marks are the means around their 10% and 90% points. Its count includes its share of the bonds, so a formally empty shell has one too.", "What a shell has below the lowest energy that is counted, as in the 2s bands of N, O and F, is left out, so its count can be short.", "Energies are from the valence-band top, and states are counted down to −12 eV. A shell may have gaps between its marks, so its centre is a mean and needn't be a level. Weight in a distant band can pull a mark far out, and the centre too.", "The shares of the highest filled and the lowest empty state are means over any states that are degenerate with them. Those within 0.3 eV can differ, since a flatter band nearby can outweigh that state.", "The rest of the states lies in shells that aren't named, such as most elements' outer s, or in no orbital, as between the atoms. Most metals' empty p shells aren't projected on, so their neighbours' counts and shares take in part of that weight.", "These states are calculated without spin–orbit coupling, which would split Au 5d and Pt 5d.", "The remaining notes are on the crystal's structure and ground state.", "With spin–orbit coupling a gap in r²SCAN is usually too narrow, so it needn't be nearer the real one than the gap without.", "r²SCAN can choose the wrong magnetic order, or give one to a crystal that really has none."], "caution": "The crystal's structure or ground state is in some doubt; see the notes after the results.", "values": {"filled_shells": {"Pt 5d": {"electrons_per_atom": 7.4, "centre_eV": -4.08, "lower_mark_eV": -7.6, "upper_mark_eV": -1.1}, "Au 5d": {"electrons_per_atom": 9.2, "centre_eV": -2.22, "lower_mark_eV": -5.3, "upper_mark_eV": -0.6}, "F 2p": {"electrons_per_atom": 5.5, "centre_eV": -4.31, "lower_mark_eV": -6.9, "upper_mark_eV": -1.5}}, "shares_within_0.3_eV_of_the_valence_band_top_percent": {"Au 5d": 47, "F 2p": 41, "Pt 5d": 7, "the rest": 6}, "shares_within_0.3_eV_of_the_conduction_band_bottom_percent": {"Au 5d": 49, "F 2p": 30, "Pt 5d": 13, "the rest": 8}, "shares_of_the_highest_filled_state_percent": {"Au 5d": 49, "F 2p": 41, "Pt 5d": 3, "the rest": 7}, "shares_of_the_lowest_empty_state_percent": {"Au 5d": 46, "F 2p": 28, "Pt 5d": 17, "the rest": 9}, "other_spins_edge_below_the_valence_band_top_eV": 0.24, "other_spins_edge_above_the_conduction_band_bottom_eV": 1.0, "top_and_bottom_have_opposite_spins": true}, "structure": {"cell": {"a": 4.736, "b": 11.649, "c": 7.131, "beta": 130.16}, "sites": [["Pt", "2a", 0, 0, 0], ["Au", "4e", 0.2643, 0.187, 0.5204], ["F", "4e", 0.0868, 0.5992, 0.3199], ["F", "4e", 0.0838, 0.1292, 0.8664], ["F", "4e", 0.4235, 0.7271, 0.1622], ["F", "4e", 0.5168, 0.5165, 0.794]], "relaxed_in": "r²SCAN", "starting_structure": "a guess, made by putting other elements into another crystal's structure, and relaxing or resizing it with learned potentials"}, "ground_state": {"method": "r²SCAN", "program": "our DFT code", "energy_above_hull_meV_per_atom": 56, "magnetic_order": "ferromagnetic"}, "notes_on_the_results": {"notes": ["The remaining notes are on the crystal's structure and ground state.", "Without a U, the gap in r²SCAN of a compound with moments on an open d shell can be several times too narrow."]}, "run_times": {"this_property": ["Our DFT code, r²SCAN single point with density of states (22 atoms, 108 k-points, 600-point k-mesh for the density of states, spin-polarised): 86 s on 16 vCPUs (AMD EPYC)."]}}